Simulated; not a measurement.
{"formula": "Sr2Pd3AuSi4", "space_group": "P-4m2", "property": "plasma frequency and Fermi velocity", "method": {"name": "r²SCAN", "program": "The DFT code and BoltzTraP2 26.3.1", "known_error": "In our tests on 28 metals, its plasma frequencies missed the measured ones by 13% in the median and were mostly too high, most of all in the magnets Fe and FeSn, at 1.7 and 2.6 times the measured."}, "notes": ["BoltzTraP2 interpolated the bands from 276 irreducible k-points. The sums over the Fermi surface are at 300 K, without spin–orbit coupling. The plasma frequency is Drude's, unscreened. All electrons are taken to have one mean free path λ, which isn't calculated. Correlations that make electrons heavier are left out."], "structure": {"cell": {"a": 4.344, "c": 9.957}, "sites": [["Sr", "2g", 0, 0.5, 0.2487], ["Pd", "1a", 0, 0, 0], ["Pd", "1b", 0.5, 0.5, 0], ["Pd", "1c", 0.5, 0.5, 0.5], ["Au", "1d", 0, 0, 0.5], ["Si", "2g", 0, 0.5, 0.6315], ["Si", "2g", 0, 0.5, 0.8788]], "relaxed_in": "r²SCAN", "starting_structure": "a guess, made by putting other elements into another crystal's structure, and relaxing or resizing it with learned potentials"}, "values": {"plasma_frequency_eV": 4.76, "rms_fermi_velocity_1e5_m_per_s": 5.71, "resistivity_times_mean_free_path_1e-16_ohm_m2": 13.6, "lowest_plasma_frequency_eV": 4.65, "highest_plasma_frequency_eV": 4.82, "resistivity_times_mean_free_path_along_best_axis_1e-16_ohm_m2": 12.7, "resistivity_times_mean_free_path_along_worst_axis_1e-16_ohm_m2": 16.0}, "ground_state": {"method": "r²SCAN", "program": "dft", "energy_above_hull_meV_per_atom": 14, "magnetic_order": "none"}, "notes_on_the_results": {"notes": ["The plasma frequency is 4.82 eV in the ab plane and 4.65 along c, with a root mean square of 4.76. On their own k-mesh, these sums have 0.50 states per eV and atom at the Fermi level.", "The resistivity times λ is 12.7 × 10⁻¹⁶ Ω m² in the ab plane and 16.0 along c, with a harmonic mean of 13.6."]}, "run_times": {"this_property": ["r²SCAN single point with band energies (10 atoms, 256 k-points, bands at 50 k-points): 30 s on 4 vCPUs (Intel Xeon).", "r²SCAN single point with band energies, 4 runs (10 atoms, 256 k-points): from 15 s (bands at 276 k-points) to 23 s (bands at 320 k-points) on 16 vCPUs (AMD EPYC), summing to 77 s.", "BoltzTraP2, band interpolation and Boltzmann transport, 3 runs (10 atoms): from 9 s (8 bands, 126 irreducible k-points) to 10 s (8 bands, 50 irreducible k-points) on 4 vCPUs (AMD EPYC), summing to 28 s.", "Together these used 24 vCPU-minutes."]}}